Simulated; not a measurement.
{"formula": "CaCu5In", "space_group": "I-4m2", "property": "Bader charges", "method": {"name": "r²SCAN, with Bader's analysis of the density", "program": "our DFT code", "known_error": "In our tests on over 100 crystals, our DFT code's and VASP's mean charges of an element differed by 0.01 e in the median, and by about 0.3 e at most, in perchlorates, where our DFT code's match a calculation with all the electrons."}, "notes": ["Sites are numbered by element in the order of the structure's list, and are given only where an element's atoms differ by 0.05 e or more.", "A Bader charge is not an oxidation state: in a salt it's usually smaller, and in an alloy it also counts how the atoms share the space.", "Our own script averages the atoms' charges, and gives any maximum of the density on a bond between two like atoms of a non-metal or metalloid to those atoms.", "Electrons between the atoms, as in an electride, count as an atom's unless the density has a maximum there."], "structure": {"cell": {"a": 6.531, "c": 5.107}, "sites": [["Ca", "2a", 0, 0, 0], ["Cu", "2c", 0, 0.5, 0.25], ["Cu", "8g", 0.3135, 0.3135, 0], ["In", "2d", 0, 0.5, 0.75]], "relaxed_in": "r²SCAN", "starting_structure": "a guess, made by putting other elements into a structure that a learned potential had relaxed, and scaling its cell"}, "values": {"mean_charges_e": {"Ca": 1.37, "Cu": -0.31, "In": 0.18}, "charges_of_unlike_sites_e": {"Cu1": -0.18, "Cu2": -0.34}, "mean_basin_volumes_Å3": {"Ca": 12.9, "Cu": 15.6, "In": 18.1}}, "ground_state": {"method": "r²SCAN", "program": "our DFT code", "energy_above_hull_meV_per_atom": 99, "magnetic_order": "none"}, "run_times": {"this_property": ["Our DFT code, r²SCAN single point with Bader charges (7 atoms, 864 k-points): 60 s on 4 vCPUs (Intel Xeon)."]}}